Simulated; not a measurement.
{"formula": "SbP5O14", "space_group": "Pnma", "property": "effective masses", "method": {"name": "r²SCAN without spin–orbit coupling or phonons, as the bare bands' conductivity masses, averaged over each edge's carriers at 300 K", "program": "The DFT code and BoltzTraP2 26.3.1", "known_error": "We have no test on bands as narrow as its holes', whose masses depend strongly on the functional, and whose real carriers often hop as small polarons, while in our tests the electrons' masses of 12 semiconductors were 8% off HSE06's."}, "notes": ["A carrier's mass is the harmonic mean over directions.", "The distance to the next band is the least at one k-point, among the states within 0.1 eV of the edge.", "Spin–orbit coupling on its heavy atoms can change the masses markedly.", "The calculated cell is nearly 2 copies of a smaller one. That folds the bands, so the next band can be the same one, brought from another wavevector.", "The remaining notes are on the crystal's structure and ground state.", "The gap in r²SCAN is typically 20 to 30% too narrow, by our tests.", "With spin–orbit coupling a gap in r²SCAN is usually too narrow, so it needn't be nearer the real one than the gap without."], "caution": "The crystal's structure or ground state is in some doubt; see the notes after the results.", "structure": {"cell": {"a": 8.739, "b": 12.884, "c": 9.117}, "sites": [["Sb", "4c", 0.0207, 0.25, 0.083], ["P", "4c", 0.435, 0.25, 0.0056], ["P", "8d", 0.0029, 0.582, 0.2999], ["P", "8d", 0.248, 0.5652, 0.7721], ["O", "4c", 0.2768, 0.25, 0.9492], ["O", "4c", 0.4707, 0.25, 0.165], ["O", "8d", 0.0059, 0.6305, 0.156], ["O", "8d", 0.0296, 0.1536, 0.5641], ["O", "8d", 0.1248, 0.5026, 0.6755], ["O", "8d", 0.1511, 0.1161, 0.1617], ["O", "8d", 0.1559, 0.526, 0.3491], ["O", "8d", 0.1737, 0.6259, 0.8893]], "relaxed_in": "r²SCAN", "starting_structure": "a guess, made by putting other elements into another crystal's structure, and relaxing or resizing it with learned potentials"}, "values": {"electron_mass_mₑ": 2.5, "electron_masses_by_direction_mₑ": {"along c": 1.3, "along a": 2.8, "along b": 10}, "electron_density_of_states_mass_mₑ": 3.4, "effective_density_of_conduction_states_at_300_K_per_cm3": 1.6e+20, "distance_to_the_next_conduction_band_eV": 0.0, "hole_mass_mₑ": 7.4, "hole_masses_by_direction_mₑ": {"along b": 4.2, "along a": 11, "along c": 13}, "hole_density_of_states_mass_mₑ": 12, "effective_density_of_valence_states_at_300_K_per_cm3": 1.1e+21, "distance_to_the_next_valence_band_eV": 0.0}, "ground_state": {"method": "r²SCAN", "program": "dft", "energy_above_hull_meV_per_atom": 0, "magnetic_order": "none"}, "notes_on_the_results": {"notes": ["Two bands meet at the conduction bottom, to within 5 meV.", "The remaining notes are on the crystal's structure and ground state.", "The ground state's band edges weren't searched for again with spin–orbit coupling, so its gap with that may be too wide."]}, "run_times": {"this_property": ["r²SCAN single point with band energies, 7 runs (80 atoms, 12 k-points): from 11 s (bands at 1 k-point) to 4.3 min (bands at 320 k-points) on 16 vCPUs, summing to 14 min.", "BoltzTraP2, band interpolation and Boltzmann transport (80 atoms, 8 bands, 424 irreducible k-points): 9 s on 4 vCPUs (AMD EPYC).", "Together these used 3.7 vCPU-hours."]}}